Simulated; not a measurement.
{"material": "P6/mmm CoSn(10-10) on I4/mmm Ba₂ZnN₂(001)", "family": "metals on semiconductors and insulators", "design": {"substrate": "Ba2ZnN2", "film": "CoSn", "fit": 1}, "method": "One abrupt interface between two stoichiometric slabs in vacuum, at 0 K, with the film strained to the substrate. Indices are on the axes of each space group's standard setting. Each crystal was relaxed beforehand in r²SCAN+rVV10 in VASP. The learned potential PET-MAD ranked its faces and endings, and with D3 chose the arrangement, and but for magnetic metals and some other magnets set the film's thinning and inner displacements and each slab's far face, which DFT holds as they are. r²SCAN+rVV10 in our DFT code (PAW, 480 eV, dipole correction) relaxed up to 6 Å on each side of the interface, and the same atoms of each slab alone, for up to three pairs of endings. The values are those of the pair with the highest work of separation less the cost of its two cuts, which is the potential's less what the bare slabs gain in DFT. Band edges are those of the unstrained bulk crystals in HSE06, plus any spin–orbit shift from r²SCAN in VASP, lined up by the atoms' potentials in each slab's middle, and followed to the interface along any field there.", "check_against_measurements": {"summary": "The barriers were compared with published measurements on 249 pairs, whatever face was measured and with a pair's two barriers related by its measured gap, and were 0.45 eV off for electrons and 0.53 for holes (root mean square), with the largest misses on wide gaps. Their differences between two substrates under one metal beat predicting none, though for electrons only narrowly without the gaps of over 5 eV, but those between two metals on one substrate didn't: they were 0.44 eV off against 0.38, though 70% of those measured at 0.2 eV or more had the right sign. The works were compared with those of 62 pairs, mostly from liquid drops on ceramics or glass and then raised by 28% (the median by which the solid metals' calculated surface energies exceed their liquids' measured surface tensions), and were 0.76 J/m² too high on average, most of all on nitrides, SiC and diamond, and their differences were worse than predicting none (1.04 against 0.54 J/m²). The dipole is unchecked. Where two metals' barriers were calculated to differ by 0.65 eV or more, the measured difference was typically a third of that, so a ranking of metals is the calculation's, and may not hold in real contacts. The 25 electron barriers that were calculated at 0.6 eV or less, with 1.5 eV or more for holes, were 0.5 eV too low on average. About a fifth of the library was added after this comparison: most of its magnets, ordered alloys and semimetals, every crystal of over 24 atoms, and those with Pr, Nd or a noble gas. Eleven electron barriers with those metals, seven of them Cr's, were then 0.77 eV off, or 0.43 without Cr on BN, which was 2.2 eV too low. Three more were stopped unfinished.", "properties": {"electron barrier": {"bar": "missed, with an error in a change of substrate of 0.63 eV, against a bar of 0.40 and 1.31 for predicting no change", "least_change_taken_as_resolved": "0.65 eV"}, "hole barrier": {"bar": "missed, with an error in a change of substrate of 0.80 eV, against a bar of 0.40 and 1.71 for predicting no change", "least_change_taken_as_resolved": "0.8 eV"}}, "failed": {"a barrier's change between two metals on one substrate": "an error of 0.44 eV, against a bar of 0.40 and 0.38 for predicting no change", "work of separation": "an error in a change of 1.04 J/m², against a bar of 0.45 and 0.54 for predicting no change"}}, "known_limit": "Against measurements of liquid metals on crystals with a gap, this method's works of separation did worse than predicting no change. They are those of ideal, clean faces, and can be many times the measured ones, above all on diamond, SiC and nitrides. Our DFT code often warns that a k-mesh, which is shifted off Γ, lacks the crystal's symmetry. For 107 bulk crystals with that warning, the HSE06 gaps were within 0.1 eV of VASP's. Its effect on the slabs is untested.", "warnings": ["CoSn is taken to have no magnetic order, and so has no spin here, whether or not r²SCAN would give it a moment.", "Nothing tests how far the two crystals would react in time, or whether this interface could be grown. Other faces, endings or oxygen contents can give very different values."], "caution": "Some of these results are doubtful; see the notes after them.", "substrate": {"formula": "Ba2ZnN2", "space_group": "I4/mmm", "lattice_lengths_A": [4.146, 4.146, 12.914], "face": "(001)", "cells_in_the_ending": 1, "outer_planes_before_relaxing": "BaN, Zn at 2.0 Å", "on_the_relaxed_bare_face": "each element's outermost atom lies at a depth of 0.0 Å for Ba, 0.5 Å for N and 2.3 Å for Zn", "hse06_gap_eV": 1.18, "r2scan_rvv10_gap_without_spin_orbit_coupling_eV": 0.67, "spin_orbit_coupling_included": true, "bare_ionisation_energy_eV": 2.15, "bare_electron_affinity_eV": 0.97}, "film": {"formula": "CoSn", "space_group": "P6/mmm", "lattice_lengths_A": [5.231, 5.231, 4.174], "face": "(10-10)", "cells_in_the_ending": 1, "outer_planes_before_relaxing": "Sn, Co₂ at 0.8 Å, Sn at 1.5 Å", "on_the_relaxed_bare_face": "each element's outermost atom lies at a depth of 0.0 Å for Sn and 0.9 Å for Co", "note": "The lattice lengths are the unstrained crystal's, and the bare levels the strained film's.", "bare_work_function_eV": 4.29}, "fit": "4 cells of CoSn(10-10) on 5 of Ba₂ZnN₂(001), with [0001] along [010], in 85.9 Å² and 172 atoms; the film is strained by −0.7% and −0.9% in the plane and +0.7% along its normal", "values": {"electron_barrier_eV": 0.63, "hole_barrier_eV": 0.55, "work_of_separation_J_per_m2": 1.45, "shortest_distance_across_A": 2.1, "interface_dipole_eV": 2.7}, "standard_errors": {"electron_barrier_eV": 0.11, "hole_barrier_eV": 0.11, "interface_dipole_eV": 0.16, "shortest_distance_across_A": 0.14}, "definitions": {"electron_barrier_eV": "The substrate's conduction edge less the Fermi level.", "hole_barrier_eV": "The Fermi level less the substrate's valence edge.", "work_of_separation_J_per_m2": "The energy to part the interface into two relaxed slabs, with the film still strained.", "shortest_distance_across_A": "The shortest distance between an atom of the substrate and one of the film.", "interface_dipole_eV": "How far joining raises the film's levels against the substrate's, from where a common vacuum level puts them.", "standard_errors": "Rough allowances for tied endings, a field in a slab, charge in r²SCAN's bands or a semimetal's gap on the k-mesh. They aren't statistical, and leave out the method's own error."}, "search": ["the learned potential PET-MAD, with D3's dispersion, relaxed 32 placings of 2 pairs of endings, and has a work of separation of 1.38 J/m² for this one", "Ba₂ZnN₂ ends, before relaxing and in one cell of its face, in BaN, Zn at 2.0 Å", "CoSn ends, before relaxing and in one cell of its face, in Sn, Co₂ at 0.8 Å, Sn at 1.5 Å"], "other_endings": ["in the same DFT with CoSn ending in CoSn, Sn at 1.5 Å, Co₂ at 2.3 Å, which ranks 0.02 J/m² behind: electron barrier 0.40 eV, hole barrier 0.78 eV, dipole +3.01 eV and work of separation 1.45 J/m², with a bare work function of 4.38 eV for CoSn and Co–N nearest across (its joined cell's furthest atom, of Co, moved 0.82 Å; less sure, for a field in a slab and states deep in a bare slab's gap)", "another pair of endings ties with the first, in this ranking or in the potential's alone, so its values could have come first"], "bonding": "shortest distance across 2.10 Å (Sn–N, the film's atom first); contacts within 1.17 times their covalent radii and 0.7 Å of both atoms' shortest: Sn–N 3.5 per nm² at 2.10–2.14 Å, Co–Ba 9.3 per nm² at 3.14–3.68 Å, Sn–Ba 2.3 per nm² at 3.50–3.54 Å", "structure": {"cell_A": [[4.146, 0.0, 0.0], [0.0, 20.729, 0.0], [0.0, 0.0, 51.2]], "symbols": "Ba N Zn N Ba Ba N Zn N Ba Ba N Zn N Ba Ba N Zn N Ba Ba N Zn N Ba Ba N Zn N Ba Ba N Zn N Ba Ba N Zn N Ba Ba N Zn N Ba Ba N Zn N Ba Ba N Zn N Ba Ba N Zn N Ba Ba N Zn N Ba Ba N Zn N Ba Ba N Zn N Ba Ba N Zn N Ba Ba N Zn N Ba Ba N Zn N Ba Ba N Zn N Ba Ba N Zn N Ba Co Sn Sn Co Co Sn Co Sn Sn Co Co Sn Co Sn Sn Co Co Sn Co Sn Sn Co Co Sn Co Sn Sn Co Co Sn Co Sn Sn Co Co Sn Co Sn Sn Co Co Sn Co Sn Sn Co Co Sn Co Sn Sn Co Co Sn Co Sn Sn Co Co Sn Co Sn Sn Co Co Sn Co Sn Sn Co Co Sn", "substrate_atoms": 100, "positions_from_the_learned_potential_A": [[0.01, 20.73, 6.61], [2.08, 2.07, 7.0], [2.08, 2.07, 8.8], [2.07, 2.08, 10.62], [4.14, 4.14, 10.76], [2.07, 2.07, 13.19], [4.15, 4.15, 13.38], [0.0, 0.0, 15.2], [0.0, 0.0, 17.02], [2.07, 2.07, 17.21], [0.0, 0.0, 19.65], [2.07, 2.07, 19.83], [2.07, 2.07, 21.66], [2.07, 2.07, 23.48], [4.15, 4.15, 23.66], [2.08, 2.07, 26.09], [4.12, 4.14, 26.44], [0.05, 20.7, 27.89], [0.16, 4.03, 30.08], [2.25, 1.5, 30.3], [0.01, 4.14, 6.61], [2.08, 6.22, 7.0], [2.08, 6.22, 8.8], [2.07, 6.22, 10.62], [4.14, 8.29, 10.76], [2.07, 6.22, 13.19], [4.15, 8.29, 13.38], [0.0, 4.15, 15.2], [0.0, 4.15, 17.02], [2.07, 6.22, 17.21], [0.0, 4.15, 19.65], [2.07, 6.22, 19.83], [2.07, 6.22, 21.66], [2.07, 6.22, 23.48], [4.15, 8.29, 23.66], [2.08, 6.21, 26.17], [4.14, 8.28, 26.41], [0.06, 3.98, 28.25], [0.19, 8.51, 30.03], [2.21, 5.94, 30.42], [0.01, 8.29, 6.61], [2.08, 10.36, 7.0], [2.08, 10.36, 8.8], [2.07, 10.37, 10.62], [4.14, 12.44, 10.76], [2.07, 10.36, 13.19], [4.15, 12.44, 13.38], [0.0, 8.29, 15.2], [0.0, 8.29, 17.02], [2.07, 10.36, 17.21], [0.0, 8.29, 19.65], [2.07, 10.36, 19.83], [2.07, 10.36, 21.66], [2.07, 10.36, 23.48], [4.15, 12.44, 23.66], [2.09, 10.37, 26.17], [4.12, 12.42, 26.45], [0.06, 8.34, 28.23], [0.18, 12.78, 30.07], [2.21, 10.72, 30.4], [0.01, 12.44, 6.61], [2.08, 14.51, 7.0], [2.08, 14.51, 8.8], [2.07, 14.52, 10.62], [4.14, 16.58, 10.76], [2.07, 14.51, 13.19], [4.15, 16.58, 13.38], [0.0, 12.44, 15.2], [0.0, 12.44, 17.02], [2.07, 14.51, 17.21], [0.0, 12.44, 19.65], [2.07, 14.51, 19.83], [2.07, 14.51, 21.66], [2.07, 14.51, 23.48], [4.15, 16.58, 23.66], [2.07, 14.51, 26.09], [4.03, 16.54, 26.1], [0.06, 12.67, 28.25], [0.23, 16.8, 29.64], [2.24, 15.15, 30.26], [0.01, 16.58, 6.61], [2.08, 18.65, 7.0], [2.08, 18.66, 8.8], [2.07, 18.66, 10.62], [4.14, 20.73, 10.76], [2.07, 18.66, 13.19], [4.15, 0.0, 13.38], [0.0, 16.58, 15.2], [0.0, 16.58, 17.02], [2.07, 18.66, 17.21], [0.0, 16.58, 19.65], [2.07, 18.66, 19.83], [2.07, 18.66, 21.66], [2.07, 18.66, 23.48], [4.15, 20.73, 23.66], [2.07, 18.65, 26.01], [4.04, 0.0, 26.11], [0.05, 16.65, 27.88], [0.24, 20.67, 29.66], [2.2, 18.69, 29.95], [2.22, 16.15, 44.57], [2.22, 18.74, 44.59], [0.15, 0.6, 43.27], [2.22, 20.06, 42.34], [2.22, 17.41, 42.34], [0.15, 18.74, 41.62], [2.22, 18.74, 40.09], [2.23, 16.15, 40.08], [0.15, 18.73, 38.59], [2.22, 17.44, 37.82], [2.22, 20.03, 37.82], [0.15, 16.14, 36.97], [2.22, 16.08, 35.48], [2.23, 18.74, 35.61], [0.15, 0.78, 33.82], [2.22, 20.01, 33.43], [2.22, 17.47, 33.42], [0.15, 18.75, 32.7], [2.22, 10.97, 44.57], [2.22, 13.56, 44.59], [0.15, 16.14, 43.27], [2.22, 14.88, 42.34], [2.22, 12.23, 42.34], [0.15, 13.55, 41.62], [2.22, 13.56, 40.09], [2.23, 10.96, 40.08], [0.15, 13.55, 38.59], [2.22, 12.26, 37.82], [2.22, 14.85, 37.82], [0.15, 10.96, 37.02], [2.22, 10.93, 35.52], [2.22, 13.52, 35.62], [0.15, 15.97, 33.8], [2.22, 14.59, 33.34], [2.22, 12.27, 33.39], [0.15, 13.23, 32.16], [2.22, 5.78, 44.57], [2.22, 8.38, 44.59], [0.15, 10.96, 43.27], [2.22, 9.7, 42.34], [2.22, 7.05, 42.34], [0.15, 8.37, 41.62], [2.22, 8.37, 40.09], [2.23, 5.78, 40.08], [0.15, 8.37, 38.59], [2.22, 7.08, 37.82], [2.22, 9.67, 37.82], [0.15, 5.78, 37.02], [2.22, 5.81, 35.51], [2.22, 8.37, 35.63], [0.15, 10.85, 33.92], [2.22, 9.51, 33.37], [2.22, 7.22, 33.36], [0.15, 8.37, 32.12], [2.22, 0.6, 44.57], [2.22, 3.19, 44.59], [0.15, 5.78, 43.27], [2.22, 4.51, 42.34], [2.22, 1.87, 42.34], [0.15, 3.19, 41.62], [2.22, 3.19, 40.09], [2.23, 0.6, 40.08], [0.15, 3.19, 38.59], [2.22, 1.89, 37.82], [2.22, 4.48, 37.82], [0.15, 0.6, 36.98], [2.22, 0.67, 35.48], [2.23, 3.23, 35.62], [0.15, 5.89, 33.92], [2.22, 4.47, 33.39], [2.22, 2.14, 33.34], [0.15, 3.5, 32.17]], "relaxed_positions_A": [[0.01, 20.73, 6.61], [2.08, 2.07, 7.0], [2.08, 2.07, 8.8], [2.07, 2.08, 10.62], [4.14, 4.14, 10.76], [2.07, 2.07, 13.19], [4.15, 4.15, 13.38], [0.0, 0.0, 15.2], [0.0, 0.0, 17.02], [2.07, 2.07, 17.21], [0.0, 0.0, 19.65], [2.07, 2.07, 19.83], [2.07, 2.07, 21.66], [2.07, 2.07, 23.48], [4.15, 4.15, 23.66], [2.08, 2.06, 26.11], [4.15, 4.16, 26.48], [0.05, 20.7, 27.91], [0.14, 4.04, 30.13], [2.22, 1.55, 30.24], [0.01, 4.14, 6.61], [2.08, 6.22, 7.0], [2.08, 6.22, 8.8], [2.07, 6.22, 10.62], [4.14, 8.29, 10.76], [2.07, 6.22, 13.19], [4.15, 8.29, 13.38], [0.0, 4.15, 15.2], [0.0, 4.15, 17.02], [2.07, 6.22, 17.21], [0.0, 4.15, 19.65], [2.07, 6.22, 19.83], [2.07, 6.22, 21.66], [2.07, 6.22, 23.48], [4.15, 8.29, 23.66], [2.09, 6.21, 26.2], [4.15, 8.28, 26.45], [0.06, 4.0, 28.29], [0.21, 8.46, 30.09], [2.19, 5.98, 30.42], [0.01, 8.29, 6.61], [2.08, 10.36, 7.0], [2.08, 10.36, 8.8], [2.07, 10.37, 10.62], [4.14, 12.44, 10.76], [2.07, 10.36, 13.19], [4.15, 12.44, 13.38], [0.0, 8.29, 15.2], [0.0, 8.29, 17.02], [2.07, 10.36, 17.21], [0.0, 8.29, 19.65], [2.07, 10.36, 19.83], [2.07, 10.36, 21.66], [2.07, 10.36, 23.48], [4.15, 12.44, 23.66], [2.09, 10.39, 26.2], [4.14, 12.4, 26.49], [0.05, 8.33, 28.27], [0.16, 12.73, 30.12], [2.19, 10.7, 30.41], [0.01, 12.44, 6.61], [2.08, 14.51, 7.0], [2.08, 14.51, 8.8], [2.07, 14.52, 10.62], [4.14, 16.58, 10.76], [2.07, 14.51, 13.19], [4.15, 16.58, 13.38], [0.0, 12.44, 15.2], [0.0, 12.44, 17.02], [2.07, 14.51, 17.21], [0.0, 12.44, 19.65], [2.07, 14.51, 19.83], [2.07, 14.51, 21.66], [2.07, 14.51, 23.48], [4.15, 16.58, 23.66], [2.08, 14.53, 26.1], [4.1, 16.53, 26.12], [0.06, 12.65, 28.28], [0.17, 16.79, 29.67], [2.21, 15.11, 30.22], [0.01, 16.58, 6.61], [2.08, 18.65, 7.0], [2.08, 18.66, 8.8], [2.07, 18.66, 10.62], [4.14, 20.73, 10.76], [2.07, 18.66, 13.19], [4.15, 0.0, 13.38], [0.0, 16.58, 15.2], [0.0, 16.58, 17.02], [2.07, 18.66, 17.21], [0.0, 16.58, 19.65], [2.07, 18.66, 19.83], [2.07, 18.66, 21.66], [2.07, 18.66, 23.48], [4.15, 20.73, 23.66], [2.09, 18.66, 26.04], [4.1, 0.03, 26.12], [0.05, 16.65, 27.9], [0.17, 20.66, 29.69], [2.17, 18.69, 30.0], [2.2, 16.14, 44.56], [2.21, 18.74, 44.58], [0.13, 0.59, 43.26], [2.21, 20.06, 42.33], [2.21, 17.41, 42.33], [0.13, 18.73, 41.61], [2.21, 18.73, 40.08], [2.21, 16.14, 40.07], [0.13, 18.73, 38.58], [2.21, 17.44, 37.81], [2.21, 20.03, 37.81], [0.13, 16.13, 36.97], [2.21, 16.05, 35.44], [2.21, 18.73, 35.64], [0.13, 0.78, 33.82], [2.2, 20.0, 33.44], [2.2, 17.47, 33.43], [0.13, 18.74, 32.85], [2.2, 10.96, 44.56], [2.21, 13.55, 44.58], [0.13, 16.14, 43.26], [2.21, 14.87, 42.33], [2.21, 12.23, 42.33], [0.13, 13.55, 41.61], [2.21, 13.55, 40.08], [2.21, 10.96, 40.07], [0.13, 13.55, 38.58], [2.21, 12.25, 37.81], [2.21, 14.84, 37.81], [0.14, 10.95, 37.02], [2.21, 10.92, 35.48], [2.21, 13.51, 35.64], [0.13, 15.95, 33.81], [2.2, 14.57, 33.32], [2.21, 12.29, 33.38], [0.13, 13.23, 32.2], [2.2, 5.78, 44.56], [2.21, 8.37, 44.58], [0.13, 10.96, 43.26], [2.21, 9.69, 42.33], [2.21, 7.05, 42.33], [0.13, 8.37, 41.61], [2.21, 8.37, 40.08], [2.21, 5.78, 40.07], [0.13, 8.37, 38.58], [2.21, 7.07, 37.81], [2.21, 9.66, 37.81], [0.13, 5.78, 37.02], [2.21, 5.81, 35.48], [2.21, 8.37, 35.65], [0.13, 10.86, 33.94], [2.21, 9.49, 33.35], [2.21, 7.23, 33.35], [0.13, 8.36, 32.18], [2.2, 0.6, 44.56], [2.21, 3.19, 44.58], [0.13, 5.78, 43.26], [2.21, 4.51, 42.33], [2.21, 1.86, 42.33], [0.13, 3.19, 41.61], [2.21, 3.19, 40.08], [2.21, 0.6, 40.07], [0.13, 3.18, 38.58], [2.21, 1.89, 37.81], [2.21, 4.48, 37.81], [0.13, 0.6, 36.97], [2.21, 0.68, 35.45], [2.21, 3.23, 35.64], [0.13, 5.87, 33.94], [2.21, 4.44, 33.38], [2.21, 2.16, 33.33], [0.13, 3.49, 32.2]], "largest_force_eV_per_A": 0.034}, "notes_on_the_results": {"warnings": ["The slab of Ba₂ZnN₂ carries a field, by which its levels are put 0.16 eV lower at the interface than in its middle. The values are less sure for that.", "Alone, the slab of Ba₂ZnN₂ has states deep in its gap, as a face that isn't fully reconstructed does. Its bare levels, the dipole and the work may therefore be far from a real surface's, and so may the line-up where the crystals hardly bond."]}, "run_times": ["structure search with the learned potential PET-MAD and D3 (172 atoms): 452 s on 16 vCPUs (AMD EPYC).", "r²SCAN+rVV10 potentials and edges of a bulk crystal in our DFT code (5 atoms): 5 s on 16 vCPUs (AMD EPYC).", "HSE06 band edges of a bulk crystal in our DFT code (5 atoms): 9 s on 16 vCPUs (Intel Xeon).", "r²SCAN+rVV10 relaxation of a slab in our DFT code, 4 runs (100 to 172 atoms): 1,359 to 12,523 s each on 16 vCPUs (AMD EPYC).", "r²SCAN+rVV10 single point of a slab in our DFT code, 2 runs (172 atoms): 1,783 to 2,183 s each on 60 vCPUs (Intel Xeon).", "r²SCAN+rVV10 single point of a slab in our DFT code (100 atoms): 755 s on 16 vCPUs (Intel Xeon).", "r²SCAN+rVV10 relaxation of a slab in our DFT code, 2 runs (72 atoms): 104 to 191 s each on 16 vCPUs (AMD EPYC).", "r²SCAN+rVV10 single point of a slab in our DFT code, 2 runs (72 atoms): 92 to 143 s each on 16 vCPUs (AMD EPYC)."]}